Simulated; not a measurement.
{"property": "how strain changes a point defect's energies", "host": "β-Ga2O3", "formula": "Ga2O3", "defect": "Be on a site of Ga paired with Li on a site of Ga", "symbol": "Be_Ga–Li_Ga", "method": "Plane-wave PAW DFT, in a supercell of 170 sites with one k-point away from Γ, Gaussian smearing of 0.01 eV and no symmetry, at 0 K and without vibrations, dispersion or spin–orbit coupling. Each charge starts from its own lowest site, structure and spin, which a search of many sites, rebonded shapes and random moves had found in r²SCAN and HSE06, without strain and with an older build. HSE06 relaxed the atoms to 0.005 eV/Å without strain, and to 0.01 at each strain of the series. DD-r²SCAN and r²SCAN each moved the atoms again, without strain. Each method has its own lattice and elastic constants, and its cutoff's middle is 510 eV in HSE06, 570 eV in DD-r²SCAN and 570 eV in r²SCAN. DD-r²SCAN is a dielectric-dependent global hybrid on r²SCAN, whose 26.5% of exact exchange is the inverse of r²SCAN's optical permittivity. G₀W₀ gives only the slope of the host's gap, on r²SCAN's orbitals and lattice and among 4×2×2 k-points, and warned that its gap or screening isn't converged. Each relaxed cell was searched for lower electronic states, with an open shell's net spin held. A strained one starts from the unstrained structure and magnetic order, so another form may come lower under strain. Dipoles come from the stress less the perfect supercell's, averaged over the defect's own symmetry. Charged formation energies have Kumagai and Oba's correction, with r²SCAN's static permittivity and its slope in the strain. Their dipoles take the band edge's own slope, in place of the program's estimated offset.", "known_error": "Against measurements, and as a share of their mean size, HSE06 missed the volumes of 12 dopants in Si, Ge, GaAs and diamond by 20% on average, the pressure shifts of 16 levels in Si, Ge, GaAs and InP by 19%, and the traceless dipoles of 6 defects in Si and diamond by 26%, with every clear sign right. Most of those levels' shifts are largely the band's own. No other host was checked, and so no oxide or nitride.", "definitions": "Strain and stress are positive in tension. The conventional cell's a lies along x and its b in the plane of x and y, and tensors are listed as xx, yy, zz, yz, xz and xy. The elastic dipole is minus the formation energy's slope in the strain, with the atoms' chemical potentials fixed. The relaxation volume is that energy's slope in the pressure, where 1 Å³ is 6.24 meV/GPa. It's the crystal's change of volume at a fixed number of sites. An atom's listed neighbours are only its nearest, and may leave out bonds that are over about a tenth longer. A charged defect's values depend on where its electrons go, and have the Fermi level tied to the valence band's top unless they name the conduction band. Where a strain splits either edge, dipoles and slopes take its mean, while the series takes the highest valence state and the lowest conduction one. Under biaxial strain the crystal is a film on the named plane with a free face, and under uniaxial stress a bar along the named direction with free sides, both by linear elasticity. The values hold only for the printed form and its copies under the host's symmetry. Any form on an unlike site or along an unlike bond wasn't strained, though it can lie close in energy and have slopes of the other sign.", "notes": ["By the search it can also take the charge -3, +1 and +2, at which it wasn't strained.", "All the methods share a supercell and k-point that needn't have the host's symmetry. Where an unpaired electron has nearly equal orbitals to choose from, that can pick one or turn the dipole."], "host_crystal": {"space_group": "C2/m", "a_b_c_Å": {"HSE06": [12.279, 3.042, 5.808], "DD-r²SCAN": [12.163, 3.017, 5.77], "r²SCAN": [12.256, 3.04, 5.809]}, "β_in_HSE06_degrees": 103.8, "volume_per_atom_Å3": {"HSE06": 10.53, "DD-r²SCAN": 10.28, "r²SCAN": 10.51}, "bulk_modulus_GPa": {"HSE06": 181, "DD-r²SCAN": 197, "r²SCAN": 181}, "elastic_constants_in_HSE06_GPa": {"C11": 246, "C12": 127, "C13": 135, "C15": -19, "C22": 357, "C23": 81, "C25": 14, "C33": 358, "C35": 8, "C44": 52, "C46": 18, "C55": 76, "C66": 99}, "band_gap_eV": {"HSE06": 4.19, "DD-r²SCAN": 5.74, "r²SCAN": 3.02}, "gap_under_pressure_meV_per_GPa": {"HSE06": 46.3, "DD-r²SCAN": 44.7, "r²SCAN": 45.0, "G₀W₀": 53.8}, "dipole_to_add_per_unit_charge_for_the_conduction_band_in_HSE06_eV": [8.4, 7.8, 9.0, 0.0, -0.6, 0.0]}, "states": [{"charge": 0, "net_spin_μB": 1, "structure_in_HSE06": {"point_group_within_0.04_Å": "1", "in_words": "One Be has 3 O at 1.61 to 1.64 Å, and lies 0.28 Å from a site of Ga, which in the perfect crystal has 4 neighbours at a mean 1.84 Å. One Li has 3 O at 1.85 to 1.93 Å and 1 O at 2.11 Å, and lies 0.15 Å from a site of Ga, which in the perfect crystal has 4 neighbours at a mean 1.84 Å. The host's other largest moves are O by 0.70 Å and O by 0.65 Å. The largest moments, in μB, are 0.62 on O and 0.30 on O.", "nearest_atoms_Å": ["Be -0.86 -0.09 -1.60", "Li 0.85 0.09 1.59", "O -1.01 0.10 -3.19", "O -2.03 0.10 -0.49", "O 0.16 -1.29 -1.17", "O 1.14 0.10 3.42", "O 2.19 0.13 0.30", "O -0.24 -1.43 1.12", "O -0.15 1.70 0.68", "O 0.16 1.66 -0.74"]}, "Bader_charges_and_volumes_in_HSE06": "Be +1.76 e and 1.6 Å³; Li +0.89 e and 3.0 Å³; the perfect host's Ga +2.01 e and 7.7 Å³; the perfect host's O -1.34 e and 12.4 Å³", "elastic_dipole_eV": {"HSE06": [8.1, -1.4, -15.9, -0.2, 1.8, 1.4], "DD-r²SCAN": [7.8, -2.2, -15.1, -0.5, 2.2, 1.5], "r²SCAN": [7.6, -2.2, -15.6, -0.5, 1.8, 1.3]}, "relaxation_volume_Å3": {"HSE06": -1.0, "DD-r²SCAN": -0.9, "r²SCAN": -1.2}, "slopes_of_the_formation_energy": {"meV_per_%_of_biaxial_strain": {"(0 0 1)": {"HSE06": -165, "DD-r²SCAN": -155, "r²SCAN": -154}}, "meV_per_%_of_strain_under_uniaxial_stress": {"[1 0 0]": {"HSE06": -142, "DD-r²SCAN": -141, "r²SCAN": -140}}}}, {"charge": -1, "net_spin_μB": 0, "structure_in_HSE06": {"point_group_within_0.1_Å": "1", "in_words": "One Be has 4 O at 1.56 to 1.72 Å, and lies 0.37 Å from a site of Ga, which in the perfect crystal has 4 neighbours at a mean 1.84 Å. One Li has 3 O at 1.94 to 1.95 Å and 2 O at 2.25 to 2.32 Å, and lies 0.27 Å from a site of Ga, which in the perfect crystal has 6 neighbours at a mean 2.00 Å. The host's other largest moves are O by 0.76 Å and O by 0.75 Å.", "nearest_atoms_Å": ["Be -1.63 -0.83 -0.10", "Li 1.62 0.83 0.10", "O -0.67 -2.06 -0.09", "O -2.84 -0.70 0.91", "O -1.00 0.55 -0.63", "O -1.79 -0.14 -1.67", "O 1.82 -0.74 -1.02", "O 1.76 2.44 -1.00", "O 3.37 0.87 0.97", "O 1.22 -0.77 1.63", "O 1.22 2.50 1.66"]}, "Bader_charges_and_volumes_in_HSE06": "Be +1.75 e and 1.5 Å³; Li +0.90 e and 3.1 Å³", "elastic_dipole_eV": {"HSE06": [0.2, 1.1, 1.1, -0.5, -1.2, 1.2], "DD-r²SCAN": [-0.6, 0.8, 1.0, -0.8, -1.5, 1.1], "r²SCAN": [-0.4, 0.6, 0.3, -0.7, -1.3, 0.9]}, "relaxation_volume_Å3": {"HSE06": 0.6, "DD-r²SCAN": 0.2, "r²SCAN": 0.0}, "relaxation_volume_with_the_Fermi_level_at_the_conduction_band_Å3": {"HSE06": -6.8, "DD-r²SCAN": -7.0, "r²SCAN": -7.2}, "slopes_of_the_formation_energy": {"meV_per_%_of_biaxial_strain": {"(0 0 1)": {"HSE06": -5, "DD-r²SCAN": 6, "r²SCAN": 2}}, "meV_per_%_of_strain_under_uniaxial_stress": {"[1 0 0]": {"HSE06": 9, "DD-r²SCAN": 16, "r²SCAN": 11}}}}, {"charge": -2, "net_spin_μB": 1, "structure_in_HSE06": {"point_group_within_0.04_Å": "1", "in_words": "One Be has 4 O at 1.62 to 1.74 Å, and lies on a site of Ga, which in the perfect crystal has 4 neighbours at a mean 1.84 Å. One Li has 3 O at 1.98 to 2.02 Å and 3 O at 2.24 to 2.29 Å, and lies 0.17 Å from a site of Ga, which in the perfect crystal has 6 neighbours at a mean 2.00 Å. The largest moments, in μB, are 0.81 on O.", "nearest_atoms_Å": ["Be -1.56 -0.80 -0.28", "Li 1.55 0.80 0.28", "O -0.61 -2.08 0.00", "O -1.92 -0.70 -1.90", "O -0.70 0.63 -0.02", "O -2.79 -0.72 0.95", "O 1.89 -0.78 -0.86", "O 1.82 2.41 -0.85", "O 3.39 0.83 1.13", "O 1.27 -0.82 1.80", "O 1.27 2.48 1.81"]}, "Bader_charges_and_volumes_in_HSE06": "Be +1.76 e and 1.5 Å³; Li +0.90 e and 3.0 Å³", "elastic_dipole_eV": {"HSE06": [-0.8, -3.1, -5.7, 0.0, 0.0, 0.9], "DD-r²SCAN": [-1.4, -3.4, -5.7, 0.1, -0.1, 1.0], "r²SCAN": [-1.1, -3.7, -6.6, -0.1, 0.2, 0.8]}, "relaxation_volume_Å3": {"HSE06": -2.5, "DD-r²SCAN": -2.6, "r²SCAN": -2.9}, "relaxation_volume_with_the_Fermi_level_at_the_conduction_band_Å3": {"HSE06": -17.3, "DD-r²SCAN": -16.9, "r²SCAN": -17.4}, "slopes_of_the_formation_energy": {"meV_per_%_of_biaxial_strain": {"(0 0 1)": {"HSE06": 4, "DD-r²SCAN": 13, "r²SCAN": 6}}, "meV_per_%_of_strain_under_uniaxial_stress": {"[1 0 0]": {"HSE06": -20, "DD-r²SCAN": -14, "r²SCAN": -22}}}}], "levels": [{"transition": "(0/-1)", "notes": ["These charges' lowest forms are different centres, on unlike sites, along unlike axes or with their parts exchanged. So this level and its shifts hold only if the defect can move from one to the other."], "above_the_valence_band_eV": {"HSE06": 1.27, "DD-r²SCAN": 1.98, "r²SCAN": 0.59}, "growth_of_its_distance_from_the_valence_band_meV_per_GPa": {"HSE06": 10, "DD-r²SCAN": 7, "r²SCAN": 8}, "growth_of_its_distance_from_the_conduction_band_meV_per_GPa": {"HSE06": 36, "DD-r²SCAN": 38, "r²SCAN": 37}}, {"transition": "(-1/-2)", "above_the_valence_band_eV": {"HSE06": 1.88, "DD-r²SCAN": 2.25, "r²SCAN": 0.72}, "growth_of_its_distance_from_the_valence_band_meV_per_GPa": {"HSE06": -19, "DD-r²SCAN": -17, "r²SCAN": -18}, "growth_of_its_distance_from_the_conduction_band_meV_per_GPa": {"HSE06": 65, "DD-r²SCAN": 62, "r²SCAN": 64}}], "agreement_of_the_methods": "Each of the defect's volumes and slopes has 3 methods. Of the 13 that aren't close to zero, they agree on every sign, and their range is a median 11% of the largest size. They agree on the order of the charges' volumes.", "series_in_HSE06": {"hydrostatic_pressure": {"volume_change_%": [-1.5, 0.0, 1.5], "pressure_GPa": [2.8, 0.0, -2.63], "band_gap_eV": [4.316, 4.19, 4.065], "charge_0": {"change_in_formation_energy_meV": [-24, 0, 11], "mean_distance_from_Be_to_its_3_nearest_O_Å": [1.619, 1.623, 1.627], "mean_distance_from_Li_to_its_3_nearest_O_Å": [1.864, 1.881, 1.898]}, "charge_-1": {"change_in_formation_energy_meV": [0, 0, -19], "mean_distance_from_Be_to_its_4_nearest_O_Å": [1.613, 1.62, 1.627], "mean_distance_from_Li_to_its_3_nearest_O_Å": [1.943, 1.946, 1.949]}, "charge_-2": {"change_in_formation_energy_meV": [-50, 0, 32], "mean_distance_from_Be_to_its_4_nearest_O_Å": [1.671, 1.679, 1.687], "mean_distance_from_Li_to_its_3_nearest_O_Å": [1.991, 1.995, 1.997]}, "(0/-1)_between_different_centres_above_the_valence_band_eV": [1.294, 1.27, 1.24], "(-1/-2)_above_the_valence_band_eV": [1.834, 1.884, 1.935]}, "biaxial_strain_on_(0 0 1)": {"strain_%": [-2.0, -1.0, 0.0, 1.0, 2.0], "stress_GPa": [-7.17, -3.62, 0.0, 3.62, 7.17], "volume_change_per_unit_strain": 1.39, "band_gap_eV": [4.386, 4.293, 4.19, 4.038, 3.861], "rise_of_the_valence_top_beyond_its_mean_slope_meV": [-2, -1, 0, 41, 98], "charge_0": {"change_in_formation_energy_meV": [298, 156, 0, -177, -381], "mean_distance_from_Be_to_its_3_nearest_O_Å": [1.621, 1.623, 1.623, 1.622, 1.62], "mean_distance_from_Li_to_its_3_nearest_O_Å": [1.858, 1.869, 1.881, 1.894, 1.908]}, "charge_-1": {"change_in_formation_energy_meV": [-75, -17, 0, -66, -192], "mean_distance_from_Be_to_its_4_nearest_O_Å": [1.615, 1.616, 1.62, 1.625, 1.63], "mean_distance_from_Li_to_its_3_nearest_O_Å": [1.948, 1.948, 1.946, 1.948, 1.949]}, "charge_-2": {"change_in_formation_energy_meV": [-76, -20, 0, -96, -257], "mean_distance_from_Be_to_its_4_nearest_O_Å": [1.667, 1.673, 1.679, 1.686, 1.692], "mean_distance_from_Li_to_its_3_nearest_O_Å": [2.0, 1.996, 1.995, 1.995, 1.994]}, "(0/-1)_between_different_centres_above_the_valence_band_eV": [0.897, 1.097, 1.27, 1.38, 1.459], "(-1/-2)_above_the_valence_band_eV": [1.882, 1.88, 1.884, 1.854, 1.818]}, "uniaxial_stress_along_[1 0 0]": {"strain_%": [-1.0, 0.0, 1.0], "stress_GPa": [-1.6, 0.0, 1.59], "volume_change_per_unit_strain": 0.39, "band_gap_eV": [4.221, 4.19, 4.157], "charge_0": {"change_in_formation_energy_meV": [142, 0, -142], "mean_distance_from_Be_to_its_3_nearest_O_Å": [1.619, 1.623, 1.628], "mean_distance_from_Li_to_its_3_nearest_O_Å": [1.877, 1.881, 1.884]}, "charge_-1": {"change_in_formation_energy_meV": [-14, 0, 2], "mean_distance_from_Be_to_its_4_nearest_O_Å": [1.619, 1.62, 1.621], "mean_distance_from_Li_to_its_3_nearest_O_Å": [1.954, 1.946, 1.94]}, "charge_-2": {"change_in_formation_energy_meV": [16, 0, -28], "mean_distance_from_Be_to_its_4_nearest_O_Å": [1.678, 1.679, 1.68], "mean_distance_from_Li_to_its_3_nearest_O_Å": [2.002, 1.995, 1.988]}, "(0/-1)_between_different_centres_above_the_valence_band_eV": [1.114, 1.27, 1.414], "(-1/-2)_above_the_valence_band_eV": [1.914, 1.884, 1.854]}}, "run_times": ["HSE06 relaxation and search for lower states of the perfect supercell, in the DFT code (170 atoms): 29 s on one H200.", "HSE06 relaxation and search for lower states, in the DFT code, 3 runs (170 atoms): 34 to 36 s each on one H100.", "HSE06 relaxations and searches for lower states under strain of the perfect supercell, in the DFT code, 2 runs (170 atoms): 53 to 57 s each on one H200.", "HSE06 relaxations and searches for lower states under strain of the perfect supercell, in the DFT code (170 atoms): 91 s on one H100.", "HSE06 relaxations and searches for lower states under strain, in the DFT code, 3 runs (170 atoms): 204 to 258 s each on one H100.", "DD-r²SCAN relaxation and search for lower states of the perfect supercell, in the DFT code (170 atoms): 42 s on one H200.", "DD-r²SCAN relaxation and search for lower states, in the DFT code, 3 runs (170 atoms): 50 to 62 s each on one H100.", "r²SCAN relaxation and search for lower states of the perfect supercell, in the DFT code (170 atoms): 139 s on 8 vCPUs (AMD EPYC).", "r²SCAN relaxation and search for lower states, in the DFT code, 3 runs (170 atoms): 230 to 529 s each on 8 vCPUs (AMD EPYC 9755)."]}